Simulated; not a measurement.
{"material": "amorphous La₄₂Si₄₀Y₁₀Ti₈ oxide", "family": "silicate, aluminate and oxynitride glasses", "design": {"Al": 0, "Mg": 0, "Sr": 0, "La": 42, "Y": 10, "Sc": 0, "Ta": 0, "Ti": 8, "nitrogen": 0}, "nominal_atomic_percent": {"La": 15.33, "Si": 14.6, "Y": 3.65, "Ti": 2.92, "O": 63.5}, "method": "One small cell of this glass, which a learned potential quenched from the melt. r²SCAN in the DFT code relaxed the atoms without spin, in a cell whose volume the potential had set, and HSE06 was run on the result. A gap lies between a cell's highest filled and lowest empty levels at Γ, so tail and defect states count. The formation energy is from the elements' crystals and O₂ and N₂ molecules, with no correction. The quench is many orders of magnitude faster than any real melt's, and the glass has no hydrogen or pores, so a deposited film may be denser or lighter. This composition may crystallise or unmix when it is really melted.", "check_against_measurements": "None of these values has been checked against measurements.", "atoms_in_the_cell": {"La": 12, "O": 51, "Si": 12, "Ti": 3, "Y": 2}, "shows_crystalline_order": false, "formation_energy_ev_per_atom": -3.384, "r2scan_gap_ev": 3.983, "hse06_gap_ev": 5.353, "relaxation": {"converged": true, "steps": 17, "energy_change_ev": -0.626, "largest_force_left_ev_per_angstrom": 0.054}, "structure_from_the_learned_potential": {"cubic_cell_side_angstrom": 10.497, "positions_angstrom": {"La": [[9.277, 1.594, 7.995], [0.931, 2.519, 0.485], [4.558, 0.89, 9.088], [1.51, 8.48, 3.976], [3.504, 4.689, 9.12], [4.987, 7.595, 6.338], [4.606, 2.853, 1.939], [10.329, 6.307, 1.334], [8.784, 8.46, 8.414], [5.344, 9.408, 2.909], [10.103, 4.348, 5.048], [7.468, 4.881, 9.741]], "O": [[8.062, 3.503, 6.717], [5.856, 3.858, 8.275], [3.822, 7.392, 10.285], [8.122, 5.895, 1.197], [5.522, 4.073, 5.69], [3.888, 2.379, 4.429], [1.183, 2.38, 8.357], [2.782, 9.556, 9.185], [0.436, 0.356, 0.448], [6.429, 7.202, 9.412], [8.432, 5.898, 4.416], [7.446, 10.433, 1.944], [3.809, 7.282, 4.136], [8.049, 10.476, 6.829], [9.389, 6.091, 9.056], [1.135, 4.991, 10.089], [6.559, 7.611, 4.31], [5.246, 5.279, 0.202], [5.473, 9.747, 7.126], [3.395, 6.216, 7.373], [4.287, 9.897, 0.677], [7.538, 7.244, 6.67], [10.197, 8.953, 2.365], [5.76, 7.494, 1.585], [1.86, 8.678, 1.055], [8.896, 2.173, 3.886], [10.008, 8.344, 10.411], [6.546, 0.023, 4.699], [0.718, 4.972, 7.438], [1.27, 2.383, 5.606], [1.904, 6.087, 2.75], [7.039, 3.622, 2.557], [0.635, 0.222, 4.145], [3.028, 4.853, 4.916], [8.07, 0.336, 9.716], [2.184, 2.191, 2.43], [3.219, 10.279, 3.691], [0.76, 6.478, 5.262], [0.822, 7.762, 8.02], [2.699, 0.64, 7.132], [4.497, 5.03, 2.842], [9.092, 8.503, 4.845], [6.068, 1.718, 6.864], [2.455, 8.466, 6.254], [8.659, 2.109, 1.146], [0.071, 10.211, 7.724], [6.115, 1.676, 0.378], [9.855, 4.053, 2.435], [3.359, 3.169, 6.955], [3.464, 2.627, 10.29], [9.584, 3.601, 9.355]], "Si": [[0.295, 9.337, 0.89], [3.182, 8.874, 0.109], [3.277, 5.833, 3.57], [3.95, 3.61, 5.448], [5.388, 6.936, 0.121], [10.485, 4.905, 8.893], [2.032, 2.118, 7.025], [6.533, 0.203, 6.308], [6.459, 3.334, 6.854], [8.563, 3.023, 2.54], [8.012, 7.342, 5.107], [7.557, 0.929, 0.646]], "Ti": [[1.691, 9.48, 7.644], [2.165, 1.269, 3.994], [1.636, 6.665, 6.832]], "Y": [[8.913, 10.401, 3.776], [6.679, 5.83, 2.817]]}}, "structure_relaxed_by_dft": {"cubic_cell_side_angstrom": 10.497, "positions_angstrom": {"La": [[9.297, 1.486, 8.291], [0.915, 2.575, 0.704], [4.852, 0.982, 9.425], [1.435, 8.497, 4.011], [3.393, 4.612, 9.22], [5.366, 7.351, 6.576], [4.459, 2.824, 2.243], [10.103, 6.461, 1.195], [9.151, 8.276, 7.982], [5.3, 9.336, 2.891], [0.248, 4.48, 4.425], [7.461, 4.848, 9.448]], "O": [[7.793, 3.326, 7.359], [5.533, 3.317, 8.622], [3.791, 7.459, 10.137], [8.041, 5.825, 0.926], [5.483, 4.075, 6.063], [3.88, 2.489, 4.582], [1.264, 2.211, 8.449], [2.973, 9.771, 9.01], [0.156, 0.461, 0.268], [6.27, 7.111, 9.042], [8.741, 6.019, 3.924], [7.607, 10.296, 2.009], [3.722, 7.422, 3.837], [8.145, 0.119, 6.724], [9.53, 6.102, 9.059], [1.149, 4.985, 10.315], [6.658, 7.502, 4.226], [5.271, 5.335, 0.092], [5.732, 9.499, 7.068], [3.585, 6.194, 7.47], [4.164, 9.857, 0.726], [7.811, 6.884, 6.452], [10.275, 9.005, 2.26], [5.845, 7.598, 1.314], [1.691, 8.73, 0.653], [8.955, 2.218, 3.772], [9.7, 8.501, 10.291], [6.584, 10.478, 4.65], [1.096, 5.025, 7.719], [1.095, 2.627, 5.676], [1.758, 5.865, 2.928], [7.01, 3.706, 2.622], [0.627, 0.186, 4.365], [3.156, 5.016, 5.0], [7.481, 0.577, 9.744], [1.909, 2.36, 2.827], [3.186, 10.382, 3.643], [0.813, 6.557, 5.447], [1.082, 7.828, 8.124], [2.519, 0.722, 6.58], [4.458, 5.108, 2.78], [9.175, 8.502, 4.892], [5.865, 1.517, 6.816], [2.563, 8.457, 6.214], [8.471, 2.154, 1.104], [0.148, 10.129, 7.586], [5.876, 1.449, 1.017], [9.821, 4.056, 2.191], [3.233, 3.246, 7.031], [3.369, 2.651, 0.134], [9.7, 3.609, 9.366]], "Si": [[0.144, 9.426, 0.721], [3.124, 8.933, 10.417], [3.273, 5.894, 3.548], [3.941, 3.705, 5.61], [5.363, 6.968, 10.401], [0.132, 4.906, 9.008], [1.928, 2.195, 7.004], [6.588, 0.118, 6.266], [6.234, 3.063, 7.156], [8.503, 3.08, 2.489], [8.178, 7.229, 4.882], [7.419, 0.898, 0.843]], "Ti": [[1.856, 9.598, 7.49], [2.121, 1.212, 4.265], [1.85, 6.708, 6.932]], "Y": [[8.87, 10.48, 3.908], [6.657, 5.872, 2.579]]}}, "run_times": ["a learned potential's quench at 7 K/ps in LAMMPS, 4 melts to a run, 4 runs (400 to 403 atoms): 3,782 to 3,947 s each on 4 vCPUs (AMD EPYC).", "a learned potential's quench of 6 small cells in LAMMPS (82 atoms): 240 s on 4 vCPUs (AMD EPYC).", "r²SCAN relaxation, 6 runs (77 to 82 atoms): 48 to 94 s each on 16 vCPUs (AMD EPYC, Intel Xeon).", "r²SCAN single point, 6 runs (77 to 82 atoms): 7 to 20 s each on 16 vCPUs (AMD EPYC, Intel Xeon).", "HSE06 single point, 6 runs (77 to 82 atoms): 16 to 28 s each on 16 vCPUs (AMD EPYC, Intel Xeon)."]}